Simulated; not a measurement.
{"material": "Pm-3m CoGa(110) on I4/mcm AgAuF₄(110)", "family": "metals on semiconductors and insulators", "design": {"substrate": "AgAuF4", "film": "CoGa", "fit": 1}, "method": "One abrupt interface between two stoichiometric slabs in vacuum, at 0 K, with the film strained to the substrate. Each crystal was relaxed beforehand in r²SCAN+rVV10 in VASP. The learned potential PET-MAD ranked its faces and endings, and with D3 chose the arrangement, and but for a ferromagnet set the film's thinning and inner displacements and each slab's far face, which DFT holds as they are. r²SCAN+rVV10 in our DFT code (PAW, 480 eV, dipole correction) relaxed up to 6 Å on each side of the interface, and the same atoms of each slab alone, for up to three pairs of endings. The values are those of the pair with the highest work of separation less what its two cuts cost in the potential. Band edges are those of the unstrained bulk crystals in HSE06, plus any spin–orbit shift from r²SCAN in VASP, lined up by the atoms' potentials in each slab's middle, and followed to the interface along any field there.", "check_against_measurements": {"summary": "The barriers were compared with published measurements on 249 pairs, whatever face was measured and with a pair's two barriers related by its measured gap, and were 0.45 eV off for electrons and 0.53 for holes (root mean square), with the largest misses on wide gaps. Their differences between two substrates under one metal beat predicting none, though for electrons only narrowly without the gaps of over 5 eV, but those between two metals on one substrate didn't: they were 0.44 eV off against 0.38, though 70% of those measured at 0.2 eV or more had the right sign. The works were compared with those of 62 pairs, mostly from liquid drops on ceramics or glass and then raised by 28% (the median by which the solid metals' calculated surface energies exceed their liquids' measured surface tensions), and were 0.76 J/m² too high on average, most of all on nitrides, SiC and diamond, and their differences were worse than predicting none (1.04 against 0.54 J/m²). The dipole is unchecked. Where two metals' barriers were calculated to differ by 0.65 eV or more, the measured difference was typically a third of that, so a ranking of metals is the calculation's, and may not hold in real contacts. The 25 electron barriers that were calculated at 0.6 eV or less, with 1.5 eV or more for holes, were 0.5 eV too low on average. About a fifth of the library was added after this comparison: most of its magnets, ordered alloys and semimetals, every crystal of over 24 atoms, and those with Pr, Nd or a noble gas. Eleven electron barriers with those metals, seven of them Cr's, were then 0.77 eV off, or 0.43 without Cr on BN, which was 2.2 eV too low. Three more were stopped unfinished.", "properties": {"electron barrier": {"bar": "missed, with an error in a change of substrate of 0.63 eV, against a bar of 0.40 and 1.31 for predicting no change", "least_change_taken_as_resolved": "0.65 eV"}, "hole barrier": {"bar": "missed, with an error in a change of substrate of 0.80 eV, against a bar of 0.40 and 1.71 for predicting no change", "least_change_taken_as_resolved": "0.8 eV"}}, "failed": {"a barrier's change between two metals on one substrate": "an error of 0.44 eV, against a bar of 0.40 and 0.38 for predicting no change", "work of separation": "an error in a change of 1.04 J/m², against a bar of 0.45 and 0.54 for predicting no change"}}, "warnings": ["Nothing tests whether the two crystals would react, or whether this interface could be grown. Other faces, endings or oxygen contents can give very different values."], "caution": "Some of these results are doubtful; see the notes after them.", "substrate": {"formula": "AgAuF4", "space_group": "I4/mcm", "lattice_lengths_A": [5.623, 5.623, 10.803], "face": "(110)", "cells_in_the_ending": 1, "outer_planes_before_relaxing": "Ag, F₂ at 0.6 Å, Au₂F₄ at 2.0 Å", "hse06_gap_eV": 2.3, "spin_orbit_coupling_included": true, "bare_ionisation_energy_eV": 6.84, "bare_electron_affinity_eV": 4.54}, "film": {"formula": "CoGa", "space_group": "Pm-3m", "lattice_lengths_A": [2.836, 2.836, 2.836], "face": "(110)", "cells_in_the_ending": 1, "outer_planes_before_relaxing": "CoGa, CoGa at 2.0 Å", "bare_work_function_eV": 4.96}, "fit": "4 cells of CoGa(110) on 1 of AgAuF₄(110), with [1-1-2] along [1-11], in 43.0 Å² and 120 atoms; the film is strained by −0.9% and −4.8% in the plane and +2.5% along its normal", "values": {"electron_barrier_eV": 1.41, "hole_barrier_eV": 0.89, "work_of_separation_J_per_m2": 1.14, "shortest_distance_across_A": 1.92, "interface_dipole_eV": -1.0}, "standard_errors": {}, "definitions": {"electron_barrier_eV": "The substrate's conduction edge less the Fermi level.", "hole_barrier_eV": "The Fermi level less the substrate's valence edge.", "work_of_separation_J_per_m2": "The energy to part the interface into two relaxed slabs, with the film still strained.", "shortest_distance_across_A": "The shortest distance between an atom of the substrate and one of the film.", "interface_dipole_eV": "How far joining raises the film's levels against the substrate's, from where a common vacuum level puts them."}, "search": ["the learned potential PET-MAD, with D3's dispersion, relaxed 32 placings, and has a work of separation of 1.42 J/m² for this one", "AgAuF₄ ends, before relaxing and in one cell of its face, in Ag, F₂ at 0.6 Å, Au₂F₄ at 2.0 Å", "CoGa ends, before relaxing and in one cell of its face, in CoGa, CoGa at 2.0 Å"], "other_endings": [], "bonding": "shortest distance across 1.92 Å (Co–F, the film's atom first); contacts within 1.17 times their covalent radii and 0.7 Å of both atoms' shortest: Co–F 4.7 per nm² at 1.92–2.06 Å, Ga–F 4.7 per nm² at 2.03–2.05 Å, Ga–Ag 2.3 per nm² at 2.63 Å, Co–Ag 2.3 per nm² at 2.70 Å", "structure": {"cell_A": [[6.707, 0.0, 0.0], [-1.993, 6.404, 0.0], [0.0, 0.0, 50.4]], "symbols": "Ag F F Au Au F F F F F F Ag Ag F F Au Au F F F F F F Ag Ag F F Au Au F F F F F F Ag Ag F F Au Au F F F F F F Ag Ag F F Au Au F F F F F F Ag Ag F F Au Au F F F F F F Ag Co Ga Co Ga Co Ga Co Ga Co Ga Co Ga Co Ga Co Ga Co Ga Co Ga Co Ga Co Ga Co Ga Co Ga Co Ga Co Ga Co Ga Co Ga Co Ga Co Ga Co Ga Co Ga Co Ga Co Ga", "substrate_atoms": 72, "positions_from_the_learned_potential_A": [[4.52, 1.57, 7.34], [2.36, 0.95, 7.51], [-0.03, 2.22, 7.52], [1.17, 1.59, 8.93], [3.54, 4.79, 9.2], [5.19, 0.29, 9.22], [3.89, 2.89, 9.19], [1.65, 4.41, 9.18], [-1.27, 5.17, 9.19], [0.03, 2.29, 10.35], [2.34, 0.91, 10.34], [0.19, 4.8, 11.06], [4.53, 1.6, 11.19], [4.67, 4.0, 11.79], [2.41, 5.61, 11.79], [3.54, 4.8, 13.16], [1.18, 1.6, 13.16], [0.89, 3.54, 13.16], [-0.52, 6.07, 13.16], [5.95, 1.3, 13.16], [3.12, 1.9, 13.16], [2.42, 5.62, 14.55], [4.65, 3.98, 14.55], [4.53, 1.6, 15.15], [0.18, 4.8, 15.15], [2.29, 0.78, 15.74], [0.06, 2.42, 15.74], [1.18, 1.6, 17.13], [3.54, 4.8, 17.13], [5.24, 0.34, 17.13], [3.83, 2.86, 17.13], [1.6, 4.5, 17.13], [-1.23, 5.1, 17.13], [0.06, 2.42, 18.52], [2.29, 0.78, 18.52], [0.18, 4.8, 19.12], [4.53, 1.6, 19.12], [4.65, 3.98, 19.72], [2.42, 5.62, 19.72], [3.54, 4.8, 21.11], [1.18, 1.6, 21.11], [0.89, 3.54, 21.11], [-0.52, 6.07, 21.11], [5.95, 1.3, 21.11], [3.12, 1.9, 21.11], [2.42, 5.62, 22.5], [4.65, 3.98, 22.5], [4.53, 1.6, 23.1], [0.18, 4.8, 23.1], [2.29, 0.78, 23.7], [0.06, 2.42, 23.7], [1.18, 1.6, 25.09], [3.54, 4.8, 25.09], [5.24, 0.34, 25.09], [3.83, 2.86, 25.09], [1.6, 4.5, 25.09], [-1.23, 5.1, 25.09], [0.1, 2.44, 26.47], [2.25, 0.83, 26.53], [0.21, 4.87, 27.11], [4.64, 1.46, 27.22], [4.59, 3.76, 27.37], [2.02, 5.98, 28.2], [4.51, 4.66, 29.12], [1.42, 1.78, 29.51], [1.13, 3.61, 28.96], [-0.19, 6.34, 30.0], [-0.4, 1.33, 29.06], [3.28, 2.23, 30.1], [4.45, 5.51, 31.02], [-0.36, 3.85, 31.1], [1.96, 5.47, 30.33], [0.1, 0.06, 42.72], [2.55, 5.67, 43.06], [3.63, 4.86, 40.77], [5.72, 0.86, 40.8], [0.1, 0.06, 38.74], [2.55, 5.66, 38.77], [3.63, 4.85, 36.74], [5.71, 0.85, 36.7], [0.08, 0.02, 34.67], [2.54, 5.64, 34.7], [3.57, 4.74, 32.7], [5.65, 0.82, 32.52], [0.28, 4.87, 42.72], [4.72, 4.07, 43.06], [-0.9, 3.26, 40.77], [-0.81, 5.66, 40.8], [0.28, 4.86, 38.74], [4.72, 4.06, 38.77], [-0.9, 3.25, 36.74], [-0.81, 5.65, 36.7], [0.27, 4.83, 34.67], [4.7, 4.04, 34.68], [5.7, 3.13, 32.76], [-0.77, 5.66, 32.51], [4.63, 1.66, 42.72], [2.37, 0.86, 43.06], [3.45, 0.06, 40.77], [3.54, 2.46, 40.8], [4.63, 1.66, 38.74], [2.36, 0.86, 38.77], [3.45, 0.05, 36.74], [3.53, 2.46, 36.71], [4.62, 1.65, 34.7], [2.36, 0.85, 34.71], [3.44, 0.02, 32.79], [3.49, 2.35, 32.18], [2.46, 3.26, 42.72], [0.19, 2.46, 43.06], [1.28, 1.66, 40.77], [1.37, 4.06, 40.8], [2.46, 3.26, 38.74], [0.19, 2.46, 38.77], [1.27, 1.65, 36.73], [1.36, 4.05, 36.69], [2.45, 3.26, 34.66], [0.17, 2.44, 34.7], [1.25, 1.63, 32.79], [1.33, 4.0, 32.46]], "relaxed_positions_A": [[4.52, 1.57, 7.34], [2.36, 0.95, 7.51], [-0.03, 2.22, 7.52], [1.17, 1.59, 8.93], [3.54, 4.79, 9.2], [5.19, 0.29, 9.22], [3.89, 2.89, 9.19], [1.65, 4.41, 9.18], [-1.27, 5.17, 9.19], [0.03, 2.29, 10.35], [2.34, 0.91, 10.34], [0.19, 4.8, 11.06], [4.53, 1.6, 11.19], [4.67, 4.0, 11.79], [2.41, 5.61, 11.79], [3.54, 4.8, 13.16], [1.18, 1.6, 13.16], [0.89, 3.54, 13.16], [-0.52, 6.07, 13.16], [5.95, 1.3, 13.16], [3.12, 1.9, 13.16], [2.42, 5.62, 14.55], [4.65, 3.98, 14.55], [4.53, 1.6, 15.15], [0.18, 4.8, 15.15], [2.29, 0.78, 15.74], [0.06, 2.42, 15.74], [1.18, 1.6, 17.13], [3.54, 4.8, 17.13], [5.24, 0.34, 17.13], [3.83, 2.86, 17.13], [1.6, 4.5, 17.13], [-1.23, 5.1, 17.13], [0.06, 2.42, 18.52], [2.29, 0.78, 18.52], [0.18, 4.8, 19.12], [4.53, 1.6, 19.12], [4.65, 3.98, 19.72], [2.42, 5.62, 19.72], [3.54, 4.8, 21.11], [1.18, 1.6, 21.11], [0.89, 3.54, 21.11], [-0.52, 6.07, 21.11], [5.95, 1.3, 21.11], [3.12, 1.9, 21.11], [2.42, 5.62, 22.5], [4.65, 3.98, 22.5], [4.53, 1.6, 23.1], [0.18, 4.8, 23.1], [2.29, 0.78, 23.7], [0.06, 2.42, 23.7], [1.18, 1.6, 25.09], [3.54, 4.8, 25.09], [5.24, 0.34, 25.09], [3.83, 2.86, 25.09], [1.6, 4.5, 25.09], [-1.23, 5.1, 25.09], [0.08, 2.46, 26.44], [2.25, 0.83, 26.52], [0.17, 4.86, 27.11], [4.65, 1.45, 27.24], [4.49, 3.73, 27.36], [2.02, 5.98, 28.18], [4.55, 4.67, 29.09], [1.43, 1.78, 29.43], [1.12, 3.62, 28.88], [-0.17, 6.32, 29.9], [-0.4, 1.36, 28.92], [3.32, 2.23, 30.06], [4.49, 5.52, 31.01], [-0.36, 3.82, 31.09], [1.96, 5.42, 30.32], [0.1, 0.05, 42.74], [2.55, 5.66, 43.08], [3.64, 4.85, 40.79], [5.72, 0.85, 40.82], [0.1, 0.05, 38.76], [2.55, 5.65, 38.79], [3.64, 4.85, 36.74], [5.72, 0.84, 36.71], [0.1, 0.02, 34.66], [2.55, 5.63, 34.69], [3.58, 4.72, 32.68], [5.66, 0.82, 32.52], [0.29, 4.86, 42.74], [4.73, 4.06, 43.08], [-0.9, 3.25, 40.79], [-0.81, 5.65, 40.82], [0.28, 4.85, 38.76], [4.72, 4.05, 38.79], [-0.9, 3.25, 36.74], [-0.8, 5.65, 36.7], [0.27, 4.84, 34.66], [4.71, 4.04, 34.66], [5.7, 3.12, 32.75], [-0.74, 5.68, 32.42], [4.64, 1.65, 42.74], [2.37, 0.85, 43.08], [3.45, 0.05, 40.79], [3.54, 2.45, 40.82], [4.63, 1.65, 38.76], [2.37, 0.85, 38.79], [3.46, 0.04, 36.75], [3.54, 2.45, 36.72], [4.63, 1.65, 34.72], [2.38, 0.85, 34.7], [3.46, 0.01, 32.78], [3.49, 2.33, 32.08], [2.46, 3.25, 42.74], [0.19, 2.45, 43.08], [1.28, 1.65, 40.79], [1.37, 4.05, 40.82], [2.46, 3.25, 38.76], [0.19, 2.45, 38.79], [1.28, 1.65, 36.74], [1.37, 4.05, 36.7], [2.45, 3.25, 34.67], [0.18, 2.44, 34.7], [1.26, 1.62, 32.8], [1.35, 3.98, 32.44]], "largest_force_eV_per_A": 0.014}, "notes_on_the_results": {"known_limit": "An outer plane is only partly filled on AgAuF₄(110) (which keeps Ag of a plane of Ag₂). Such a face's bare levels may be far from a real surface's, and so may the line-up where the crystals hardly bond. The crystals have begun to react or mix, which the values include, where atoms have lost at least half of their shortest bonds to their own crystal and are bonded to the other: 1 F of AgAuF₄ (from Au to Co). Against measurements of liquid metals on crystals with a gap, this method's works of separation did worse than predicting no change. They are those of ideal, clean faces, and can be many times the measured ones, above all on diamond, SiC and nitrides. Our DFT code often warns that a k-mesh, which is shifted off Γ, lacks the crystal's symmetry. For 107 bulk crystals with that warning, the HSE06 gaps were within 0.1 eV of VASP's. Its effect on the slabs is untested.", "warnings": ["The interface has rearranged, moving an atom of F in AgAuF₄ by 2.1 Å. The work includes that, and another search could end elsewhere."]}, "run_times": ["structure search with the learned potential PET-MAD and D3 (120 atoms): 399 s on 16 vCPUs (AMD EPYC).", "r²SCAN+rVV10 potentials and edges of a bulk crystal in our DFT code (12 atoms): 5 s on 16 vCPUs (AMD EPYC).", "HSE06 band edges of a bulk crystal in our DFT code (12 atoms): 8 s on 16 vCPUs (AMD EPYC).", "r²SCAN+rVV10 relaxation of a slab in our DFT code, 3 runs (48 to 120 atoms): 58 to 566 s each on 16 vCPUs (AMD EPYC).", "r²SCAN+rVV10 single point of a slab in our DFT code (120 atoms): 217 s on 60 vCPUs (AMD EPYC).", "r²SCAN+rVV10 single point of a slab in our DFT code, 2 runs (48 to 72 atoms): 61 to 133 s each on 16 vCPUs (AMD EPYC)."]}